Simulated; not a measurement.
{"formula": "La3AsTe6", "space_group": "Cmc2_1", "property": "Bader charges", "method": {"name": "r²SCAN+rVV10, with Bader's analysis of the density", "program": "our DFT code", "known_error": "In our tests on over 100 crystals, our DFT code's and VASP's mean charges of an element differed by 0.01 e in the median, and by about 0.3 e at most, in perchlorates, where our DFT code's match a calculation with all the electrons."}, "notes": ["Sites are numbered by element in the order of the structure's list, and are given only where an element's atoms differ by 0.05 e or more.", "A Bader charge is not an oxidation state: in a salt it's usually smaller, and in an alloy it also counts how the atoms share the space.", "Our own script averages the atoms' charges, and gives any maximum of the density on a bond between two like atoms of a non-metal or metalloid to those atoms.", "The values leave out spin–orbit coupling.", "The remaining notes are on the crystal's structure and ground state.", "Without spin–orbit coupling, a narrow gap in r²SCAN+rVV10 of a compound of Sb, Te, Hg or Tl can be too wide as well as too narrow."], "caution": "The crystal's structure or ground state is in some doubt; see the notes after the results.", "structure": {"cell": {"a": 12.329, "b": 15.305, "c": 7.655}, "sites": [["La", "4a", 0, 0.0986, 0], ["La", "8b", 0.1804, 0.4017, 0.1098], ["As", "4a", 0, 0.3186, 0.6358], ["Te", "4a", 0, 0.2674, 0.2751], ["Te", "4a", 0, 0.4818, 0.8456], ["Te", "8b", 0.163, 0.2427, 0.8055], ["Te", "8b", 0.1633, 0.0344, 0.3048]], "relaxed_in": "r²SCAN+rVV10", "starting_structure": "a guess, made by putting other elements into a known structure and scaling its cell"}, "values": {"mean_charges_e": {"La": 1.72, "As": 0.22, "Te": -0.9}, "charges_of_unlike_sites_e": {"Te1": -0.85, "Te2": -0.92, "Te3": -0.7, "Te4": -1.12}, "mean_basin_volumes_Å3": {"La": 23.9, "As": 25.7, "Te": 43.9}}, "ground_state": {"method": "r²SCAN+rVV10", "program": "our DFT code", "energy_above_hull_meV_per_atom": 156, "magnetic_order": "none"}, "notes_on_the_results": {"notes": ["The remaining notes are on the crystal's structure and ground state.", "The crystal's relaxation moved far from the starting structure."]}, "run_times": {"this_property": ["Our DFT code, r²SCAN+rVV10 single point with Bader charges (20 atoms, 54 k-points): 42 s on 16 vCPUs (AMD EPYC)."]}}